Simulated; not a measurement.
{"series": "Wet etching by water, with 3 further water molecules: Si–OH on a siloxane cage", "what_changes": "the cage", "about": "These values are gathered from the members' own records, and the series may have further members that aren't given here. A pair of members is compared in the methods that have both. The methods disagree on it if two put it in opposite orders, each by more than any stated margin, and it's otherwise too close to tell if one is within that margin. Signs are counted likewise. A percentage is null where the mean size is within the margin. Agreement between methods doesn't show that they're right.", "quantities": [{"quantity": "the free-energy barrier at 25 °C, in kJ/mol, as the largest rise from the separate reactants, their complex or an intermediate", "methods_and_checks": ["Each cluster is a free molecule, whose name gives the bond that breaks after a dash, or as atoms 1 and 2 of its SMILES, and one step's rate isn't a film's etch rate. The functionals' values are def2-TZVPD single points by PySCF 2.15.1, in SMD water unless another continuum is named, on B3LYP-D4's structures, which a learned potential proposed, and with B3LYP-D4's vibrations. Any CCSD(T) is Psi4 1.11's DLPNO, with MP2's correction to the basis limit and ωB97M-V's solvation. The separate reactants are the cluster alone, and the etchant with its waters, each at 1 mol/L but for water, which is pure. Every method's barrier is along the path whose top is the lowest found by ωB97M-V, though it may start from a minimum beside that path, and every method's highest free energy is on that same path, which needn't be the lowest by the other methods. These calculations missed their check against measurements. ωB97M-V's barriers are 13 kJ/mol (17%) off on average for molecules in water, and order 49 of 53 clearly different pairs rightly, but its differences are about as far off as the measured ones are large. Against films' etch rates it's 27 kJ/mol (30%) off for Si, Ge and their compounds, and 44 (54%) too low for metals' oxides. It orders only 24 of 35 clear pairs of films rightly, and wrongly makes nitride faster than silica in dilute HF, and Ge slower than Si in H₂O₂."], "members": [{"member": "Si–OH at a corner of the cage Si₄O₆, whose other corners bear H", "note": "Associative.", "ωB97M-V": 49.2, "PBE0-D3(BJ)": 42.8, "r²SCAN-D4": 36.3, "LC-ωPBE-D3(BJ)": 46.0, "ωB97M-V in C-PCM": 56.9}, {"member": "Si–OH at a bridgehead of the cage Si(OSiH₂O)₃SiH", "note": "Associative.", "ωB97M-V": 85.9, "PBE0-D3(BJ)": 81.5, "r²SCAN-D4": 74.3, "LC-ωPBE-D3(BJ)": 83.7, "ωB97M-V in C-PCM": 97.0}, {"member": "Si–OH at a corner of the cube Si₈O₁₂, whose other corners bear H", "note": "Associative.", "ωB97M-V": 97.5, "PBE0-D3(BJ)": 91.8, "r²SCAN-D4": 82.6, "LC-ωPBE-D3(BJ)": 93.1, "ωB97M-V in C-PCM": 110.5}], "agreement": {"margin": 4.0, "all methods": {"on_each_member's_sign": {"agree": 3, "disagree": 0}, "on_each_pair's_order": {"agree": 3, "disagree": 0}}, "PBE0-D3(BJ) against ωB97M-V": {"on_each_member's_sign": {"agree": 3, "disagree": 0}, "on_each_pair's_order": {"agree": 3, "disagree": 0}, "mean_difference": -5.5, "mean_absolute_difference_as_percent_of_the_mean_size": 7.1, "mean_absolute_difference_in_changes_between_members_as_percent_of_their_mean_size": 4.1}, "r²SCAN-D4 against ωB97M-V": {"on_each_member's_sign": {"agree": 3, "disagree": 0}, "on_each_pair's_order": {"agree": 3, "disagree": 0}, "mean_difference": -13.1, "mean_absolute_difference_as_percent_of_the_mean_size": 16.9, "mean_absolute_difference_in_changes_between_members_as_percent_of_their_mean_size": 6.8}, "LC-ωPBE-D3(BJ) against ωB97M-V": {"on_each_member's_sign": {"agree": 3, "disagree": 0}, "on_each_pair's_order": {"agree": 3, "disagree": 0}, "mean_difference": -3.27, "mean_absolute_difference_as_percent_of_the_mean_size": 4.2, "mean_absolute_difference_in_changes_between_members_as_percent_of_their_mean_size": 4.6}, "ωB97M-V in C-PCM against ωB97M-V": {"on_each_member's_sign": {"agree": 3, "disagree": 0}, "on_each_pair's_order": {"agree": 3, "disagree": 0}, "mean_difference": 10.6, "mean_absolute_difference_as_percent_of_the_mean_size": 13.7, "mean_absolute_difference_in_changes_between_members_as_percent_of_their_mean_size": 11.0}}}, {"quantity": "the path's highest free energy above the separate reactants at 25 °C, in kJ/mol", "methods_and_checks": ["Each cluster is a free molecule, whose name gives the bond that breaks after a dash, or as atoms 1 and 2 of its SMILES, and one step's rate isn't a film's etch rate. The functionals' values are def2-TZVPD single points by PySCF 2.15.1, in SMD water unless another continuum is named, on B3LYP-D4's structures, which a learned potential proposed, and with B3LYP-D4's vibrations. Any CCSD(T) is Psi4 1.11's DLPNO, with MP2's correction to the basis limit and ωB97M-V's solvation. The separate reactants are the cluster alone, and the etchant with its waters, each at 1 mol/L but for water, which is pure. Every method's barrier is along the path whose top is the lowest found by ωB97M-V, though it may start from a minimum beside that path, and every method's highest free energy is on that same path, which needn't be the lowest by the other methods. These calculations missed their check against measurements. ωB97M-V's barriers are 13 kJ/mol (17%) off on average for molecules in water, and order 49 of 53 clearly different pairs rightly, but its differences are about as far off as the measured ones are large. Against films' etch rates it's 27 kJ/mol (30%) off for Si, Ge and their compounds, and 44 (54%) too low for metals' oxides. It orders only 24 of 35 clear pairs of films rightly, and wrongly makes nitride faster than silica in dilute HF, and Ge slower than Si in H₂O₂."], "members": [{"member": "Si–OH at a corner of the cage Si₄O₆, whose other corners bear H", "ωB97M-V": 49.2, "PBE0-D3(BJ)": 42.8, "r²SCAN-D4": 36.3, "LC-ωPBE-D3(BJ)": 46.0, "ωB97M-V in C-PCM": 56.9}, {"member": "Si–OH at a bridgehead of the cage Si(OSiH₂O)₃SiH", "ωB97M-V": 85.9, "PBE0-D3(BJ)": 81.5, "r²SCAN-D4": 74.3, "LC-ωPBE-D3(BJ)": 83.7, "ωB97M-V in C-PCM": 97.0}, {"member": "Si–OH at a corner of the cube Si₈O₁₂, whose other corners bear H", "ωB97M-V": 97.5, "PBE0-D3(BJ)": 91.8, "r²SCAN-D4": 82.6, "LC-ωPBE-D3(BJ)": 93.1, "ωB97M-V in C-PCM": 110.5}], "agreement": {"margin": 4.0, "all methods": {"on_each_member's_sign": {"agree": 3, "disagree": 0}, "on_each_pair's_order": {"agree": 3, "disagree": 0}}, "PBE0-D3(BJ) against ωB97M-V": {"on_each_member's_sign": {"agree": 3, "disagree": 0}, "on_each_pair's_order": {"agree": 3, "disagree": 0}, "mean_difference": -5.5, "mean_absolute_difference_as_percent_of_the_mean_size": 7.1, "mean_absolute_difference_in_changes_between_members_as_percent_of_their_mean_size": 4.1}, "r²SCAN-D4 against ωB97M-V": {"on_each_member's_sign": {"agree": 3, "disagree": 0}, "on_each_pair's_order": {"agree": 3, "disagree": 0}, "mean_difference": -13.1, "mean_absolute_difference_as_percent_of_the_mean_size": 16.9, "mean_absolute_difference_in_changes_between_members_as_percent_of_their_mean_size": 6.8}, "LC-ωPBE-D3(BJ) against ωB97M-V": {"on_each_member's_sign": {"agree": 3, "disagree": 0}, "on_each_pair's_order": {"agree": 3, "disagree": 0}, "mean_difference": -3.27, "mean_absolute_difference_as_percent_of_the_mean_size": 4.2, "mean_absolute_difference_in_changes_between_members_as_percent_of_their_mean_size": 4.6}, "ωB97M-V in C-PCM against ωB97M-V": {"on_each_member's_sign": {"agree": 3, "disagree": 0}, "on_each_pair's_order": {"agree": 3, "disagree": 0}, "mean_difference": 10.6, "mean_absolute_difference_as_percent_of_the_mean_size": 13.7, "mean_absolute_difference_in_changes_between_members_as_percent_of_their_mean_size": 11.0}}}]}